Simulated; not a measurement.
{"formula": "RbLaTe2O8", "space_group": "C2/c", "property": "Bader charges", "method": {"name": "r²SCAN, with Bader's analysis of the density", "program": "our DFT code", "known_error": "In our tests on over 100 crystals, our DFT code's and VASP's mean charges of an element differed by 0.01 e in the median, and by about 0.3 e at most, in perchlorates, where our DFT code's match a calculation with all the electrons."}, "notes": ["A Bader charge is not an oxidation state: in a salt it's usually smaller, and in an alloy it also counts how the atoms share the space.", "Our own script averages the atoms' charges, and gives any maximum of the density on a bond between two like atoms of a non-metal or metalloid to those atoms.", "The values leave out spin–orbit coupling.", "The remaining notes are on the crystal's structure and ground state.", "The gap in r²SCAN is typically 20 to 30% too narrow, by our tests."], "values": {"mean_charges_e": {"Rb": 0.88, "La": 2.27, "Te": 3.41, "O": -1.25}, "mean_basin_volumes_Å3": {"Rb": 23.8, "La": 18.2, "Te": 8.9, "O": 14.1}}, "structure": {"cell": {"a": 10.879, "b": 11.135, "c": 7.33, "beta": 128.99}, "sites": [["Rb", "4e", 0, 0.2016, 0.25], ["La", "4e", 0, 0.7886, 0.25], ["Te", "8f", 0.1862, 0.4887, 0.6929], ["O", "8f", 0.0222, 0.3947, 0.9732], ["O", "8f", 0.1369, 0.0801, 0.6889], ["O", "8f", 0.179, 0.4347, 0.4297], ["O", "8f", 0.229, 0.157, 0.1511]], "relaxed_in": "r²SCAN", "starting_structure": "a guess, made by putting other elements into another crystal's structure, and relaxing or resizing it with learned potentials"}, "ground_state": {"method": "r²SCAN", "program": "our DFT code", "energy_above_hull_meV_per_atom": 0, "magnetic_order": "none"}, "run_times": {"this_property": ["Our DFT code, r²SCAN single point with Bader charges (24 atoms, 5×5×5 k-mesh): 23 s on 16 vCPUs (Intel Xeon)."]}}